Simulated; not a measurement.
{"material": "Fm-3m K₂PdCl₆(111) on P-3m1 AgBiS₂(0001)", "family": "junctions of semiconductors and insulators", "design": {"substrate": "AgBiS2", "film": "K2PdCl6", "fit": 1}, "method": "Our DFT code. r²SCAN+rVV10 with PAW at 480 eV and a dipole correction, on two stoichiometric slabs that meet at one interface, in vacuum. A metal's slab is about 12 Å thick, and another's about 18 to 22 Å, or less in the densest crystals. The learned potential PET-MAD, with D3, thins the strained film, relaxes each slab's far face, and searches the placings of a few stored endings. It moves a magnetic metal, and some other magnets, only as a whole, and those thin as a usual metal does. For up to three pairs of endings, DFT then relaxes up to 6 Å on each side of the interface, with the rest of the film rigid, and the same atoms of each slab alone. The values are those of the pair with the highest work of separation less the cost of its two cuts, which is the potential's less what the bare slabs gain in DFT. Band edges are the unstrained bulk crystals' in HSE06, plus spin–orbit shifts from r²SCAN in VASP where an element is as heavy as Cu (in a magnet, only with Se, Br, Te or I). They are lined up by the atoms' potentials in each slab's middle, and followed to the interface along any field there. Where a metal's carriers enter r²SCAN's own bands, they are read just behind the relaxed atoms. The crystals were relaxed once beforehand in VASP's r²SCAN+rVV10, and PET-MAD ranked their faces.", "check_against_measurements": {"summary": "The valence offsets were compared with published measurements on 103 pairs, whatever face was measured, and the conduction offsets on 40, many of them derived from measured gaps. They were 0.91 and 0.93 eV off (root mean square). Half of the valence offsets were within 0.38 eV, but 19 missed by over 1 eV, and the worst by 3.9 eV. Sorted afterwards, those with a face that is said to be made neutral by a partly filled plane, or with a warning of a field, did no better than predicting no change, and those with a gap of over 6 eV were about 1.2 eV off. The work and the dipole are unchecked. About a fifth of the library was added after this comparison: most of its magnets, ordered alloys and semimetals, every crystal of over 24 atoms, and those with Pr, Nd or a noble gas.", "properties": {"valence offset": {"bar": "missed, with a mean error in a change of 0.92 eV, against a bar of 0.35 and 1.76 for predicting no change", "least_change_taken_as_resolved": "0.95 eV"}, "conduction offset": {"bar": "missed, with a mean error in a change of 0.70 eV, against a bar of 0.35 and 1.42 for predicting no change", "least_change_taken_as_resolved": "0.95 eV"}}}, "known_limit": "Our DFT code often warns that a k-mesh, which is shifted off Γ, lacks the crystal's symmetry. For 107 bulk crystals with that warning, the HSE06 gaps were within 0.1 eV of VASP's. Its effect on the slabs is untested.", "no_result": "The band edges of bulk AgBiS₂ couldn't be calculated, so no DFT was run on the interface. The electrons did not reach self-consistency.", "run_times": ["r²SCAN+rVV10 potentials and edges of a bulk crystal in our DFT code, 2 runs (9 to 12 atoms): 5 to 6 s each on 16 vCPUs (AMD EPYC).", "HSE06 band edges of a bulk crystal in our DFT code, 2 runs (9 to 12 atoms): 10 to 21 s each on 16 vCPUs (AMD EPYC, Intel Xeon).", "structure search with the learned potential PET-MAD and D3 (216 atoms): 342 s on 16 vCPUs (AMD EPYC)."]}